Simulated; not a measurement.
{"material": "amorphous Si₉₃Y₇ oxynitride with 23% N", "family": "silicate, aluminate and oxynitride glasses", "design": {"Al": 0, "Mg": 0, "Sr": 0, "La": 0, "Y": 7, "Sc": 0, "Ta": 0, "Ti": 0, "nitrogen": 23}, "nominal_atomic_percent": {"Si": 33.67, "Y": 2.53, "O": 49.12, "N": 14.67}, "method": "One small cell of this glass, which a learned potential quenched from the melt. r²SCAN in the DFT code relaxed the atoms without spin, in a cell whose volume the potential had set, and HSE06 was run on the result. A gap lies between a cell's highest filled and lowest empty levels at Γ, so tail and defect states count. The formation energy is from the elements' crystals and O₂ and N₂ molecules, with no correction. The quench is many orders of magnitude faster than any real melt's, and the glass has no hydrogen or pores, so a deposited film may be denser or lighter. This composition may crystallise, unmix or lose nitrogen when it is really melted.", "check_against_measurements": "None of these values has been checked against measurements.", "atoms_in_the_cell": {"N": 12, "O": 41, "Si": 28, "Y": 2}, "shows_crystalline_order": false, "formation_energy_ev_per_atom": -2.443, "r2scan_gap_ev": 3.167, "hse06_gap_ev": 4.185, "relaxation": {"converged": true, "steps": 6, "energy_change_ev": -0.13, "largest_force_left_ev_per_angstrom": 0.039}, "structure_from_the_learned_potential": {"cubic_cell_side_angstrom": 10.411, "positions_angstrom": {"N": [[0.479, 2.585, 6.122], [8.46, 7.073, 7.922], [4.6, 10.23, 3.141], [5.682, 7.415, 3.297], [9.169, 7.753, 0.417], [7.245, 9.315, 1.893], [9.294, 4.292, 6.879], [0.792, 6.813, 2.634], [8.194, 1.718, 6.376], [3.308, 3.449, 0.828], [4.404, 5.081, 8.832], [8.488, 2.51, 0.701]], "O": [[1.994, 0.89, 4.358], [2.522, 0.833, 1.71], [9.038, 5.263, 9.384], [7.026, 5.449, 4.711], [2.92, 1.367, 9.487], [5.661, 7.505, 8.332], [6.037, 1.751, 4.576], [9.164, 0.049, 0.059], [4.503, 10.311, 7.923], [1.867, 4.219, 3.02], [4.388, 5.04, 6.142], [9.901, 4.638, 1.894], [9.136, 2.677, 3.505], [2.034, 9.424, 8.734], [10.326, 0.005, 5.96], [1.708, 5.055, 6.436], [3.878, 2.395, 3.291], [9.633, 1.999, 8.659], [5.119, 5.679, 0.895], [7.262, 8.998, 9.326], [0.708, 2.03, 0.368], [3.292, 7.389, 9.76], [7.723, 9.668, 6.97], [9.881, 9.155, 2.539], [5.238, 2.824, 7.288], [2.29, 0.802, 6.922], [3.4, 7.108, 2.161], [6.804, 4.822, 7.546], [6.006, 1.677, 1.83], [8.215, 10.222, 4.384], [2.193, 9.021, 3.375], [5.917, 3.41, 10.302], [8.229, 7.695, 3.962], [2.678, 6.716, 4.684], [4.391, 4.855, 3.134], [10.375, 4.989, 4.524], [3.289, 7.053, 7.228], [7.268, 3.908, 2.263], [0.663, 7.124, 9.049], [6.575, 7.737, 6.057], [1.339, 8.555, 0.705]], "Si": [[6.845, 2.826, 1.055], [9.472, 6.875, 9.357], [1.196, 1.065, 5.773], [5.21, 1.455, 3.233], [2.771, 0.089, 3.144], [2.988, 0.252, 8.278], [1.839, 8.115, 9.633], [2.351, 1.919, 0.483], [6.879, 7.023, 4.637], [8.126, 9.177, 0.248], [9.629, 1.598, 10.237], [8.69, 0.142, 5.924], [0.373, 4.292, 5.941], [8.43, 9.116, 3.217], [4.236, 6.817, 8.557], [9.453, 2.548, 7.147], [2.272, 7.427, 3.28], [7.102, 8.156, 7.712], [3.339, 3.743, 2.553], [0.07, 7.993, 1.555], [0.538, 5.171, 3.009], [4.596, 4.392, 10.394], [8.898, 3.404, 2.116], [3.024, 5.954, 6.082], [8.313, 5.337, 7.864], [5.201, 4.403, 7.448], [4.751, 6.246, 2.381], [5.716, 9.006, 2.64]], "Y": [[5.917, 0.952, 6.754], [7.562, 3.437, 4.775]]}}, "structure_relaxed_by_dft": {"cubic_cell_side_angstrom": 10.411, "positions_angstrom": {"N": [[0.469, 2.575, 6.112], [8.44, 7.071, 7.938], [4.612, 10.221, 3.119], [5.705, 7.396, 3.283], [9.167, 7.747, 0.429], [7.247, 9.333, 1.917], [9.291, 4.285, 6.869], [0.799, 6.808, 2.646], [8.183, 1.715, 6.392], [3.316, 3.436, 0.848], [4.395, 5.105, 8.825], [8.493, 2.531, 0.691]], "O": [[1.988, 0.874, 4.36], [2.523, 0.818, 1.709], [9.068, 5.25, 9.357], [7.08, 5.434, 4.694], [2.92, 1.373, 9.489], [5.646, 7.526, 8.299], [6.028, 1.729, 4.569], [9.158, 0.057, 0.054], [4.474, 10.307, 7.934], [1.871, 4.209, 3.041], [4.403, 5.062, 6.148], [9.926, 4.648, 1.885], [9.143, 2.683, 3.479], [1.981, 9.449, 8.747], [10.311, 10.411, 5.974], [1.723, 5.035, 6.44], [3.878, 2.383, 3.306], [9.656, 1.995, 8.656], [5.114, 5.677, 0.897], [7.269, 9.005, 9.336], [0.714, 2.024, 0.386], [3.286, 7.429, 9.744], [7.68, 9.666, 6.964], [9.889, 9.177, 2.528], [5.206, 2.835, 7.311], [2.279, 0.804, 6.924], [3.413, 7.103, 2.161], [6.805, 4.825, 7.556], [6.012, 1.703, 1.821], [8.218, 10.223, 4.397], [2.193, 9.011, 3.375], [5.906, 3.417, 10.277], [8.256, 7.687, 3.95], [2.706, 6.696, 4.671], [4.399, 4.844, 3.133], [10.367, 4.979, 4.53], [3.255, 7.063, 7.228], [7.279, 3.935, 2.233], [0.65, 7.117, 9.069], [6.578, 7.716, 6.025], [1.332, 8.554, 0.713]], "Si": [[6.847, 2.858, 1.04], [9.457, 6.869, 9.363], [1.18, 1.054, 5.783], [5.223, 1.463, 3.209], [2.758, 0.087, 3.146], [2.961, 0.251, 8.285], [1.818, 8.121, 9.632], [2.357, 1.922, 0.479], [6.918, 6.997, 4.623], [8.138, 9.177, 0.249], [9.633, 1.607, 10.236], [8.673, 0.133, 5.95], [0.378, 4.285, 5.943], [8.446, 9.121, 3.236], [4.217, 6.843, 8.546], [9.454, 2.548, 7.146], [2.283, 7.414, 3.276], [7.098, 8.151, 7.69], [3.341, 3.738, 2.572], [0.07, 7.987, 1.564], [0.537, 5.163, 3.026], [4.587, 4.404, 10.382], [8.897, 3.428, 2.102], [3.024, 5.95, 6.087], [8.316, 5.336, 7.858], [5.204, 4.414, 7.452], [4.76, 6.237, 2.386], [5.736, 8.999, 2.667]], "Y": [[5.881, 0.964, 6.77], [7.602, 3.396, 4.783]]}}, "run_times": ["a learned potential's quench at 7 K/ps in LAMMPS, 4 melts to a run, 4 runs (398 to 401 atoms): 3,769 to 5,659 s each on 4 vCPUs (AMD EPYC).", "a learned potential's quench of 6 small cells in LAMMPS (80 atoms): 192 s on 4 vCPUs (AMD EPYC).", "r²SCAN relaxation, 6 runs (80 to 83 atoms): 18 to 66 s each on 16 vCPUs (AMD EPYC, Intel Xeon).", "r²SCAN single point, 6 runs (80 to 83 atoms): 9 to 16 s each on 16 vCPUs (Intel Xeon).", "HSE06 single point, 6 runs (80 to 83 atoms): 23 to 30 s each on 16 vCPUs (Intel Xeon)."]}